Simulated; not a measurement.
{"material": "perovskite SrTiO₃ with 1 Ti for Sr and 1 Sr vacancy in 8 formula units, in the lowest arrangement found, stress-free", "wanted": "its energy against competing phases", "series": ["perovskite SrTiO₃ with n times 1 Ti for Sr and 1 Sr vacancy, in the lowest arrangement found, stress-free: the share changes"], "method": "Plane-wave PAW DFT in VASP 6.6.1 (a patched build, r10), at 0 K and without spin, in a neutral periodic cell, Sr₆Ti₉O₂₄. It has a cutoff of 600 eV, mostly the GW potentials, a correction for Pulay stress, and 8 k-points, moved a quarter of a step off Γ. The learned potential PET-MAD relaxed all 3 distinct arrangements of the added and missing atoms. It then searched for distortions from 40 shaken starts, and PBEsol relaxed its lowest 3 minima and went on from the lowest. Each functional relaxed the atoms and the lattice itself, and went on downhill wherever a vibration at Γ was unstable, alone or with a strain, whose stiffness was taken from the learned potential. So only distortions with this cell's period were tried. Each other phase has its own search and relaxations, in a cell and on a k-mesh of its own. HSE06's energies are for the r²SCAN+rVV10 structures, as PBEsol's on a fine k-mesh plus the hybrid's change from it on a coarse one.", "definitions": "A formula unit is that of the undoped host, SrTiO₃, with its share of any added or missing atoms. Energies have no zero-point or thermal part, and no surfaces. A cell's framework is the bonds of the cations on Ti's sites, up to 1.3 times each one's mean length. The cell counts as its phase while it keeps most of the ideal framework's bonds, gains few others, and keeps roughly its shape, so it may be tilted, distorted, or rebuilt around a dopant. Coordinations are Hoppe's effective ones. Other compounds of these elements, which weren't tried, may lie lower.", "known_errors": ["These energies have no check against measurements for such oxides.", "In four cases, finer k-meshes moved these energies by up to 1.5 meV per formula unit (6% of that difference), and HSE06's by up to 4 meV (1% of that one).", "A doped cell is one arrangement, and not an average over them. So the arrangement, and the cell's shape, can decide the sign of a change, and of a trend with the share.", "The learned potential slightly favours polar forms. Of the first 135 cells that were searched again from another seed, two ended lower, by 1 and 4 meV per formula unit. "], "a_formula_unit_could_split_into": {"perovskite SrTiO₃": 0.75, "rutile TiO₂": 0.375}, "its energy over the compounds into which it could split, in meV per formula unit": {"r²SCAN+rVV10": 335.6, "PBEsol": 258.5, "LDA": 291.9, "HSE06": 284.4, "methods_agree_on_the_sign": "yes"}, "each_phase_in_r²SCAN+rVV10": {"perovskite": {"space_group": "P1", "a_b_c_A": [3.848, 3.845, 3.988], "volume_per_formula_unit_A3": 58.99, "mean_bond_A_and_coordination": {"Sr": [2.663, 9.9], "Ti": [1.929, 5.2]}, "framework's_bonds": {"ideal": 48, "lost": 0, "new": 0}, "largest_shift_from_an_ideal_site_A": 1.15, "HSE06_gap_eV": 3.54}, "perovskite SrTiO₃": {"space_group": "Cc", "a_b_c_A": [3.899, 3.899, 3.894], "volume_per_formula_unit_A3": 59.2, "mean_bond_A_and_coordination": {"Sr": [2.743, 11.7], "Ti": [1.949, 5.9]}, "framework's_bonds": {"ideal": 24, "lost": 0, "new": 0}, "largest_shift_from_an_ideal_site_A": 0.13, "HSE06_gap_eV": 3.49}, "rutile TiO₂": {"space_group": "P4_2/mnm", "a_b_c_A": [4.584, 4.584, 2.951], "volume_per_formula_unit_A3": 31.0, "mean_bond_A_and_coordination": {"Ti": [1.954, 6.0]}, "framework's_bonds": {"ideal": 48, "lost": 0, "new": 0}, "largest_shift_from_an_ideal_site_A": 0.0, "HSE06_gap_eV": 3.4}}, "run_times": ["a search with the learned potential PET-MAD, 3 runs (20 to 39 atoms): 63 to 280 s each on 16 vCPUs (AMD EPYC).", "PBEsol relaxation in VASP, 4 runs (39 atoms): 285 to 483 s each on 32 vCPUs (AMD EPYC, Intel Xeon).", "PBEsol forces on displaced atoms in VASP, 13 runs (39 atoms): 969 to 2,526 s each on 32 vCPUs (AMD EPYC, Intel Xeon).", "r²SCAN+rVV10 relaxation in VASP (39 atoms): 1,401 s on 32 vCPUs (AMD EPYC).", "PBEsol permittivity and Born charges by perturbation theory in VASP, 2 runs (39 atoms): 2,006 to 2,390 s each on 32 vCPUs (AMD EPYC).", "r²SCAN+rVV10 forces on displaced atoms in VASP, 7 runs (39 atoms): 911 to 1,574 s each on 32 vCPUs (AMD EPYC, Intel Xeon).", "r²SCAN+rVV10 relaxation under constant forces in VASP, 5 runs (39 atoms): 808 to 1,844 s each on 32 vCPUs (AMD EPYC, Intel Xeon).", "r²SCAN+rVV10 levels on a fine mesh in VASP (39 atoms): 850 s on 32 vCPUs (AMD EPYC).", "PBEsol relaxation under constant forces in VASP, 2 runs (39 atoms): 386 to 741 s each on 32 vCPUs (AMD EPYC).", "PBEsol levels on a fine mesh in VASP, 2 runs (39 atoms): 690 to 921 s each on 32 vCPUs (AMD EPYC).", "LDA relaxation in VASP (39 atoms): 497 s on 32 vCPUs (AMD EPYC).", "LDA forces on displaced atoms in VASP, 3 runs (39 atoms): 605 to 1,280 s each on 32 vCPUs (AMD EPYC).", "LDA permittivity and Born charges by perturbation theory in VASP (39 atoms): 1,815 s on 32 vCPUs (Intel Xeon).", "LDA relaxation under constant forces in VASP (39 atoms): 553 s on 32 vCPUs (AMD EPYC).", "LDA levels on a fine mesh in VASP (39 atoms): 566 s on 32 vCPUs (AMD EPYC).", "HSE06 single point in VASP, 3 runs (20 to 39 atoms): 371 to 1,142 s each on 32 vCPUs (AMD EPYC).", "dielectric-dependent hybrid single point in VASP (39 atoms): 898 s on 32 vCPUs (AMD EPYC).", "PBEsol relaxation in VASP, 6 runs (20 to 24 atoms): 125 to 577 s each on 16 vCPUs (AMD EPYC, Intel Xeon).", "PBEsol forces on displaced atoms in VASP, 10 runs (20 to 24 atoms): 512 to 1,289 s each on 16 vCPUs (AMD EPYC, Intel Xeon).", "r²SCAN+rVV10 relaxation in VASP, 3 runs (20 to 24 atoms): 293 to 1,492 s each on 16 vCPUs (AMD EPYC).", "PBEsol permittivity and Born charges by perturbation theory in VASP, 2 runs (20 to 24 atoms): 1,226 to 1,308 s each on 16 vCPUs (AMD EPYC).", "r²SCAN+rVV10 forces on displaced atoms in VASP, 5 runs (20 to 24 atoms): 593 to 840 s each on 16 vCPUs (AMD EPYC, Intel Xeon).", "LDA relaxation in VASP, 2 runs (20 to 24 atoms): 856 to 877 s each on 16 vCPUs (AMD EPYC).", "LDA forces on displaced atoms in VASP, 3 runs (20 to 24 atoms): 135 to 312 s each on 16 vCPUs (AMD EPYC, Intel Xeon).", "PBEsol levels on a fine mesh in VASP, 2 runs (20 to 24 atoms): 176 to 295 s each on 16 vCPUs (AMD EPYC)."]}